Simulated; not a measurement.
{"material": "amorphous La₄₀Si₃₇Y₁₇Ti₆ oxynitride with 31% N", "family": "silicate, aluminate and oxynitride glasses", "design": {"Al": 0, "Mg": 0, "Sr": 0, "La": 40, "Y": 17, "Sc": 0, "Ta": 0, "Ti": 6, "nitrogen": 31}, "nominal_atomic_percent": {"La": 16.1, "Si": 14.89, "Y": 6.84, "Ti": 2.42, "O": 41.23, "N": 18.52}, "method": "One small cell of this glass, which a learned potential quenched from the melt. r²SCAN in the DFT code relaxed the atoms without spin, in a cell whose volume the potential had set, and HSE06 was run on the result. A gap lies between a cell's highest filled and lowest empty levels at Γ, so tail and defect states count. The formation energy is from the elements' crystals and O₂ and N₂ molecules, with no correction. The quench is many orders of magnitude faster than any real melt's, and the glass has no hydrogen or pores, so a deposited film may be denser or lighter. This composition may crystallise, unmix or lose nitrogen when it is really melted.", "check_against_measurements": "None of these values has been checked against measurements.", "atoms_in_the_cell": {"La": 14, "N": 15, "O": 34, "Si": 12, "Ti": 2, "Y": 5}, "shows_crystalline_order": false, "formation_energy_ev_per_atom": -2.81, "r2scan_gap_ev": 3.129, "hse06_gap_ev": 4.04, "relaxation": {"converged": true, "steps": 12, "energy_change_ev": -0.213, "largest_force_left_ev_per_angstrom": 0.057}, "structure_from_the_learned_potential": {"cubic_cell_side_angstrom": 10.621, "positions_angstrom": {"La": [[2.214, 7.77, 9.01], [9.172, 8.969, 2.717], [10.496, 3.764, 9.901], [7.959, 2.098, 2.091], [3.32, 6.274, 5.523], [6.79, 2.073, 8.197], [4.72, 9.648, 6.802], [4.393, 2.097, 4.635], [2.442, 9.015, 3.079], [6.118, 7.759, 3.674], [3.347, 3.936, 8.413], [9.856, 5.423, 3.635], [6.451, 9.023, 10.075], [10.404, 0.842, 4.854]], "N": [[0.823, 7.526, 6.95], [1.251, 5.093, 5.549], [1.945, 2.229, 5.797], [6.045, 4.849, 8.142], [8.888, 8.32, 8.739], [8.23, 0.413, 3.957], [0.643, 3.109, 3.54], [9.39, 5.597, 6.643], [0.975, 4.997, 1.346], [2.927, 8.727, 5.64], [0.974, 10.406, 7.052], [5.44, 1.715, 2.208], [3.733, 3.981, 0.2], [6.038, 1.033, 6.014], [3.717, 6.295, 8.056]], "O": [[3.327, 4.09, 3.112], [3.993, 9.331, 9.118], [0.469, 9.196, 4.67], [1.039, 5.151, 8.302], [8.555, 4.299, 2.168], [4.856, 1.709, 9.678], [0.326, 10.601, 2.281], [0.83, 10.392, 10.264], [6.302, 9.644, 1.816], [3.758, 10.322, 1.247], [6.133, 7.685, 8.016], [8.285, 7.674, 0.705], [8.644, 0.38, 6.625], [4.516, 10.232, 3.711], [1.62, 1.965, 0.918], [9.987, 3.172, 5.735], [3.474, 0.938, 7.505], [6.808, 3.278, 0.22], [2.487, 7.29, 0.894], [8.462, 7.302, 4.057], [7.568, 0.262, 9.354], [6.043, 5.965, 2.303], [6.969, 9.169, 5.634], [6.162, 6.21, 5.661], [7.414, 3.817, 6.079], [1.488, 2.103, 8.562], [8.961, 3.182, 8.149], [5.498, 6.57, 10.26], [0.191, 7.33, 10.523], [8.993, 5.662, 9.873], [3.81, 7.176, 3.405], [0.406, 7.371, 2.535], [9.688, 1.583, 0.462], [4.692, 4.035, 5.974]], "Si": [[9.231, 7.286, 9.991], [0.987, 3.468, 5.179], [0.448, 5.875, 6.908], [0.448, 0.799, 0.87], [1.002, 6.665, 1.188], [5.326, 6.343, 8.613], [5.054, 0.049, 2.209], [8.94, 3.985, 6.732], [6.087, 4.776, 6.448], [7.419, 0.179, 5.48], [1.3, 8.931, 6.113], [1.901, 1.241, 7.186]], "Ti": [[1.85, 3.515, 2.165], [5.07, 2.748, 0.556]], "Y": [[4.008, 5.764, 1.605], [8.031, 7.474, 6.746], [3.037, 0.52, 9.867], [7.283, 5.401, 0.658], [9.618, 10.398, 8.582]]}}, "structure_relaxed_by_dft": {"cubic_cell_side_angstrom": 10.621, "positions_angstrom": {"La": [[2.189, 7.741, 9.023], [9.175, 8.975, 2.712], [10.47, 3.79, 9.872], [7.976, 2.062, 2.094], [3.265, 6.276, 5.541], [6.792, 2.062, 8.183], [4.736, 9.616, 6.774], [4.41, 2.076, 4.72], [2.462, 9.022, 3.115], [6.122, 7.704, 3.664], [3.418, 3.923, 8.487], [9.778, 5.403, 3.612], [6.422, 9.035, 10.129], [10.389, 0.819, 4.884]], "N": [[0.877, 7.507, 6.94], [1.19, 5.093, 5.542], [1.871, 2.216, 5.769], [6.114, 4.943, 8.206], [8.897, 8.337, 8.777], [8.246, 0.382, 3.966], [0.601, 3.135, 3.511], [9.357, 5.629, 6.688], [0.976, 4.978, 1.293], [2.909, 8.74, 5.575], [1.0, 10.393, 7.081], [5.479, 1.744, 2.243], [3.951, 4.025, 0.195], [6.09, 1.039, 6.007], [3.729, 6.31, 8.033]], "O": [[3.261, 4.097, 3.089], [3.942, 9.328, 9.052], [0.43, 9.183, 4.687], [1.012, 5.158, 8.313], [8.486, 4.281, 2.115], [4.799, 1.765, 9.584], [0.339, 0.022, 2.314], [0.879, 10.353, 10.312], [6.382, 9.661, 1.903], [3.913, 10.336, 1.159], [6.122, 7.757, 8.016], [8.25, 7.657, 0.72], [8.668, 0.307, 6.635], [4.486, 10.272, 3.697], [1.674, 1.94, 0.942], [9.906, 3.206, 5.678], [3.523, 0.967, 7.36], [6.857, 3.163, 0.157], [2.467, 7.302, 0.925], [8.473, 7.325, 4.071], [7.546, 0.262, 9.339], [6.036, 5.969, 2.25], [6.944, 9.156, 5.635], [6.134, 6.225, 5.688], [7.382, 3.844, 6.1], [1.562, 2.066, 8.577], [8.971, 3.164, 8.116], [5.465, 6.674, 10.261], [0.168, 7.327, 10.554], [8.965, 5.663, 9.87], [3.823, 7.165, 3.409], [0.386, 7.326, 2.564], [9.734, 1.54, 0.4], [4.699, 4.026, 6.093]], "Si": [[9.211, 7.277, 10.028], [0.932, 3.475, 5.161], [0.423, 5.88, 6.906], [0.485, 0.792, 0.882], [0.992, 6.658, 1.208], [5.325, 6.414, 8.623], [5.113, 0.076, 2.23], [8.916, 4.015, 6.725], [6.084, 4.815, 6.515], [7.443, 0.142, 5.474], [1.296, 8.936, 6.106], [1.923, 1.241, 7.164]], "Ti": [[1.812, 3.506, 2.176], [5.119, 2.673, 0.525]], "Y": [[3.994, 5.768, 1.621], [8.012, 7.513, 6.786], [3.021, 0.482, 9.83], [7.184, 5.318, 0.542], [9.632, 10.42, 8.629]]}}, "run_times": ["a learned potential's quench at 7 K/ps in LAMMPS, 4 melts to a run, 4 runs (400 atoms): 3,181 to 3,500 s each on 4 vCPUs (AMD EPYC).", "a learned potential's quench of 6 small cells in LAMMPS (82 atoms): 276 s on 4 vCPUs (AMD EPYC).", "r²SCAN relaxation, 6 runs (77 to 82 atoms): 40 to 216 s each on 16 vCPUs (AMD EPYC).", "r²SCAN single point, 6 runs (77 to 82 atoms): 9 to 20 s each on 16 vCPUs (AMD EPYC, Intel Xeon).", "HSE06 single point, 6 runs (77 to 82 atoms): 18 to 36 s each on 16 vCPUs (AMD EPYC, Intel Xeon)."]}